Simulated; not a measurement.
{"material": "P6₃/mmc Zr(0001) on R-3 NiTiO₃(0001)", "family": "metals on semiconductors and insulators", "design": {"substrate": "NiTiO3", "film": "Zr", "fit": 1}, "method": "Our DFT code. r²SCAN+rVV10 with PAW at 480 eV and a dipole correction, on two stoichiometric slabs that meet at one interface, in vacuum. A metal's slab is about 12 Å thick, and another's about 18 to 22 Å, or less in the densest crystals. The learned potential PET-MAD, with D3, thins the strained film, relaxes each slab's far face, and searches the placings of a few stored endings. It moves a magnetic metal, and some other magnets, only as a whole, and those thin as a usual metal does. For up to three pairs of endings, DFT then relaxes up to 6 Å on each side of the interface, with the rest of the film rigid, and the same atoms of each slab alone. The values are those of the pair with the highest work of separation less the cost of its two cuts, which is the potential's less what the bare slabs gain in DFT. Band edges are the unstrained bulk crystals' in HSE06, plus spin–orbit shifts from r²SCAN in VASP where an element is as heavy as Cu (in a magnet, only with Se, Br, Te or I). They are lined up by the atoms' potentials in each slab's middle, and followed to the interface along any field there. Where a metal's carriers enter r²SCAN's own bands, they are read just behind the relaxed atoms. The crystals were relaxed once beforehand in VASP's r²SCAN+rVV10, and PET-MAD ranked their faces.", "check_against_measurements": {"summary": "The barriers were compared with published measurements on 249 pairs, whatever face was measured and with a pair's two barriers related by its measured gap, and were 0.45 eV off for electrons and 0.53 for holes (root mean square), with the largest misses on wide gaps. Their differences between two substrates under one metal beat predicting none, though for electrons only narrowly without the gaps of over 5 eV, but those between two metals on one substrate didn't: they were 0.44 eV off against 0.38, though 70% of those measured at 0.2 eV or more had the right sign. The works were compared with those of 62 pairs, mostly from liquid drops on ceramics or glass and then raised by 28% (the median by which the solid metals' calculated surface energies exceed their liquids' measured surface tensions), and were 0.76 J/m² too high on average, most of all on nitrides, SiC and diamond, and their differences were worse than predicting none (1.04 against 0.54 J/m²). The dipole is unchecked. Where two metals' barriers were calculated to differ by 0.65 eV or more, the measured difference was typically a third of that, so a ranking of metals is the calculation's, and may not hold in real contacts. The 25 electron barriers that were calculated at 0.6 eV or less, with 1.5 eV or more for holes, were 0.5 eV too low on average. About a fifth of the library was added after this comparison: most of its magnets, ordered alloys and semimetals, every crystal of over 24 atoms, and those with Pr, Nd or a noble gas. Eleven electron barriers with those metals, seven of them Cr's, were then 0.77 eV off, or 0.43 without Cr on BN, which was 2.2 eV too low. Three more were stopped unfinished.", "properties": {"electron barrier": {"bar": "missed, with an error in a change of substrate of 0.63 eV, against a bar of 0.40 and 1.31 for predicting no change", "least_change_taken_as_resolved": "0.65 eV"}, "hole barrier": {"bar": "missed, with an error in a change of substrate of 0.80 eV, against a bar of 0.40 and 1.71 for predicting no change", "least_change_taken_as_resolved": "0.8 eV"}}, "failed": {"a barrier's change between two metals on one substrate": "an error of 0.44 eV, against a bar of 0.40 and 0.38 for predicting no change", "work of separation": "an error in a change of 1.04 J/m², against a bar of 0.45 and 0.54 for predicting no change"}}, "known_limit": "Against measurements of liquid metals on crystals with a gap, this method's works of separation did worse than predicting no change. They are those of ideal, clean faces, and can be many times the measured ones, above all on diamond, SiC and nitrides. Our DFT code often warns that a k-mesh, which is shifted off Γ, lacks the crystal's symmetry. For 107 bulk crystals with that warning, the HSE06 gaps were within 0.1 eV of VASP's. Its effect on the slabs is untested.", "no_result": "The electrons did not reach self-consistency.", "run_times": ["structure search with the learned potential PET-MAD and D3 (155 atoms): 243 s on 16 vCPUs (Intel Xeon).", "r²SCAN+rVV10 potentials and edges of a bulk crystal in our DFT code (20 atoms): 50 s on 16 vCPUs (Intel Xeon).", "HSE06 band edges of a bulk crystal in our DFT code (20 atoms): 26 s on 60 vCPUs (Intel Xeon).", "r²SCAN+rVV10 relaxation of a slab in our DFT code, 2 runs (120 to 155 atoms): 260 to 3,954 s each on 16 vCPUs (AMD EPYC).", "r²SCAN+rVV10 relaxation of a slab in our DFT code (155 atoms): 9,545 s on 16 vCPUs (AMD EPYC).", "a step, with no result: 10,623 s on 16 vCPUs (Intel Xeon).", "r²SCAN+rVV10 relaxation of a slab in our DFT code (35 atoms): 62 s on 16 vCPUs (AMD EPYC).", "r²SCAN+rVV10 single point of a slab in our DFT code (35 atoms): 84 s on 16 vCPUs (AMD EPYC).", "r²SCAN+rVV10 single point of a slab in our DFT code (120 atoms): 254 s on 16 vCPUs (AMD EPYC)."]}